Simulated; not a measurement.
{"series": "Adsorption of ZrCl4 on hydroxylated Al₂O₃", "what_changes": "its form and face", "about": "These values are gathered from the members' own records, and the series may have further members that aren't given here. A pair of members is compared in the methods that have both. The methods disagree on it if two put it in opposite orders, each by more than any stated margin, and it's otherwise too close to tell if one is within that margin. Signs are counted likewise. A percentage is null where the mean size is within the margin. Agreement between methods doesn't show that they're right.", "quantities": [{"quantity": "adsorption energy, in eV", "methods_and_checks": ["Plane-wave PAW DFT, with one adsorbate in a periodic slab's cell. A learned potential proposed the poses, r²SCAN+rVV10 relaxed the best, and the other functionals took its lowest structure, which they relaxed again on metals and left as it was elsewhere, so another form may be lower in them. Each value is for the lowest structure found in which the adsorbate stays whole, counted from the clean slab and the free adsorbate, and is negative for binding. A member that reacted in every start, or in effect in its lowest structure, is missing. Reactions weren't searched for and no barrier was calculated, so a member with no remark on a lower product may be only metastable too. Members can also differ in their cell, as each one's coverage shows, and unlike surfaces in their slab's thickness and in how fully they're ended."], "members": [{"member": "hydroxylated α-Al₂O₃(0001), with 15.3 bridging OH per nm²", "note": "0.7 per nm²; Zr bonded to the surface's O at 2.23 Å, hydrogen-bonded; its class is unchecked against measurements", "r²SCAN+rVV10": -2.69, "rev-vdW-DF2": -2.42, "RPBE-D3": -2.28, "HSE06-D3": -2.96, "ωB97M-V": -2.88}, {"member": "hydroxylated α-Al₂O₃(1-102), with 4.1 terminal OH and 4.1 bridging OH per nm²", "note": "0.8 per nm²; Zr bonded to the surface's O at 2.19 Å, hydrogen-bonded, with 1 O–H bond of the slab opened; counted from a metastable form of the clean slab; its class is unchecked against measurements", "r²SCAN+rVV10": -3.43, "rev-vdW-DF2": -2.85, "RPBE-D3": -2.65, "HSE06-D3": -3.76, "ωB97M-V": -3.66}, {"member": "amorphous Al₂O₃ with 7.2 OH per nm²", "note": "0.9 per nm²; Zr bonded to the surface's O at 2.23 Å, hydrogen-bonded, with 1 O–H bond of the slab opened; counted from a metastable form of the clean slab; its class is unchecked against measurements", "r²SCAN+rVV10": -2.61, "rev-vdW-DF2": -2.18, "RPBE-D3": -1.92, "HSE06-D3": -2.76, "ωB97M-V": -2.81}], "agreement": {"margin": 0.05, "all methods": {"on_each_member's_sign": {"agree": 3, "disagree": 0}, "on_each_pair's_order": {"agree": 3, "disagree": 0}}, "rev-vdW-DF2 against r²SCAN+rVV10": {"on_each_member's_sign": {"agree": 3, "disagree": 0}, "on_each_pair's_order": {"agree": 3, "disagree": 0}, "mean_difference": 0.427, "mean_absolute_difference_as_percent_of_the_mean_size": 14.7, "mean_absolute_difference_in_changes_between_members_as_percent_of_their_mean_size": 37.8}, "RPBE-D3 against r²SCAN+rVV10": {"on_each_member's_sign": {"agree": 3, "disagree": 0}, "on_each_pair's_order": {"agree": 3, "disagree": 0}, "mean_difference": 0.627, "mean_absolute_difference_as_percent_of_the_mean_size": 21.5, "mean_absolute_difference_in_changes_between_members_as_percent_of_their_mean_size": 45.1}, "HSE06-D3 against r²SCAN+rVV10": {"on_each_member's_sign": {"agree": 3, "disagree": 0}, "on_each_pair's_order": {"agree": 3, "disagree": 0}, "mean_difference": -0.25, "mean_absolute_difference_as_percent_of_the_mean_size": 8.6, "mean_absolute_difference_in_changes_between_members_as_percent_of_their_mean_size": 22.0}, "ωB97M-V against r²SCAN+rVV10": {"on_each_member's_sign": {"agree": 3, "disagree": 0}, "on_each_pair's_order": {"agree": 3, "disagree": 0}, "mean_difference": -0.207, "mean_absolute_difference_as_percent_of_the_mean_size": 7.1, "mean_absolute_difference_in_changes_between_members_as_percent_of_their_mean_size": 4.9}}}]}